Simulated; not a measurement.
{"property": "how strain changes a point defect's energies", "host": "zircon-type ZrSiO4", "formula": "ZrSiO4", "defect": "Al on a site of Si", "symbol": "Al_Si", "method": "Plane-wave PAW DFT, in a supercell of 180 sites with one k-point away from Γ, Gaussian smearing of 0.01 eV and no symmetry, at 0 K and without vibrations, dispersion or spin–orbit coupling. Each charge starts from its own lowest site, structure and spin, which a search of many sites, rebonded shapes and random moves had found in r²SCAN and HSE06, without strain and with an older build. HSE06 relaxed the atoms to 0.005 eV/Å without strain, and to 0.01 at each strain of the series. DD-r²SCAN and r²SCAN each moved the atoms again, without strain. Each method has its own lattice and elastic constants, and its cutoff's middle is 510 eV in HSE06, 570 eV in DD-r²SCAN and 570 eV in r²SCAN. DD-r²SCAN is a dielectric-dependent global hybrid on r²SCAN, whose 25.7% of exact exchange is the inverse of r²SCAN's optical permittivity. Each relaxed cell was searched for lower electronic states. A strained one starts from the unstrained structure and magnetic order, so another form may come lower under strain. Dipoles come from the stress less the perfect supercell's, averaged over the defect's own symmetry. Charged formation energies have Kumagai and Oba's correction, with r²SCAN's static permittivity and its slope in the strain. Their dipoles take the band edge's own slope, in place of the program's estimated offset.", "known_error": "Against measurements, and as a share of their mean size, HSE06 missed the volumes of 12 dopants in Si, Ge, GaAs and diamond by 20% on average, the pressure shifts of 16 levels in Si, Ge, GaAs and InP by 19%, and the traceless dipoles of 6 defects in Si and diamond by 26%, with every clear sign right. Most of those levels' shifts are largely the band's own. No other host was checked, and so no oxide or nitride.", "definitions": "Strain and stress are positive in tension. The conventional cell's a lies along x and its b in the plane of x and y, and tensors are listed as xx, yy, zz, yz, xz and xy. The elastic dipole is minus the formation energy's slope in the strain, with the atoms' chemical potentials fixed. The relaxation volume is that energy's slope in the pressure, where 1 Å³ is 6.24 meV/GPa. It's the crystal's change of volume at a fixed number of sites. An atom's listed neighbours are only its nearest, and may leave out bonds that are over about a tenth longer. A charged defect's values depend on where its electrons go, and have the Fermi level tied to the valence band's top unless they name the conduction band. Where a strain splits either edge, dipoles and slopes take its mean, while the series takes the highest valence state and the lowest conduction one. Under biaxial strain the crystal is a film on the named plane with a free face, and under uniaxial stress a bar along the named direction with free sides, both by linear elasticity. The values hold only for the printed form and its copies under the host's symmetry. Any form on an unlike site or along an unlike bond wasn't strained, though it can lie close in energy and have slopes of the other sign.", "notes": ["By the search it can also take the charge 0 and +1, at which it wasn't strained."], "host_crystal": {"space_group": "I4_1/amd", "a_b_c_Å": {"HSE06": [6.616, 6.616, 5.966], "DD-r²SCAN": [6.585, 6.585, 5.952], "r²SCAN": [6.623, 6.623, 5.988]}, "volume_per_atom_Å3": {"HSE06": 10.88, "DD-r²SCAN": 10.75, "r²SCAN": 10.94}, "bulk_modulus_GPa": {"HSE06": 223, "DD-r²SCAN": 238, "r²SCAN": 223}, "elastic_constants_in_HSE06_GPa": {"C11": 415, "C12": 65, "C13": 156, "C33": 491, "C44": 111, "C66": 50}, "band_gap_eV": {"HSE06": 6.49, "DD-r²SCAN": 7.79, "r²SCAN": 5.24}, "gap_under_pressure_meV_per_GPa": {"HSE06": 27.5, "DD-r²SCAN": 26.8, "r²SCAN": 27.6}, "dipole_to_add_per_unit_charge_for_the_conduction_band_in_HSE06_eV": [6.3, 6.3, 5.6, 0.0, 0.0, 0.0]}, "states": [{"charge": -1, "net_spin_μB": 0, "structure_in_HSE06": {"point_group_within_0.1_Å": "-42m", "in_words": "One Al has 4 O at 1.73 Å, and lies on a site of Si, which in the perfect crystal has 4 neighbours at a mean 1.62 Å.", "nearest_atoms_Å": ["Al 0.00 0.00 0.00", "O 0.00 -1.26 -1.18", "O -1.26 0.00 1.18", "O 0.00 1.26 -1.18", "O 1.26 0.00 1.18"]}, "Bader_charges_and_volumes_in_HSE06": "Al +2.56 e and 3.4 Å³; the perfect host's O -1.53 e and 13.3 Å³; the perfect host's Si +3.30 e and 2.8 Å³; the perfect host's Zr +2.81 e and 9.5 Å³", "elastic_dipole_eV": {"HSE06": [5.6, 5.6, 12.9, 0.0, 0.0, 0.0], "DD-r²SCAN": [5.7, 5.7, 13.4, 0.0, 0.0, 0.0], "r²SCAN": [5.5, 5.5, 12.8, 0.0, 0.0, 0.0]}, "relaxation_volume_Å3": {"HSE06": 5.1, "DD-r²SCAN": 5.0, "r²SCAN": 5.1}, "relaxation_volume_with_the_Fermi_level_at_the_conduction_band_Å3": {"HSE06": 0.7, "DD-r²SCAN": 0.7, "r²SCAN": 0.6}, "slopes_of_the_formation_energy": {"meV_per_%_of_biaxial_strain": {"(0 0 1)": {"HSE06": -31, "DD-r²SCAN": -30, "r²SCAN": -28}}, "meV_per_%_of_strain_under_uniaxial_stress": {"[1 0 0]": {"HSE06": -15, "DD-r²SCAN": -14, "r²SCAN": -13}}}}], "agreement_of_the_methods": "Each of the defect's volumes and slopes has 3 methods. Of the 3 that aren't close to zero, they agree on every sign, and their range is a median 9% of the largest size.", "series_in_HSE06": {"hydrostatic_pressure": {"volume_change_%": [-1.5, 0.0, 1.5], "pressure_GPa": [3.49, 0.0, -3.21], "band_gap_eV": [6.585, 6.493, 6.4], "charge_-1": {"change_in_formation_energy_meV": [107, 0, -108], "mean_distance_from_Al_to_its_4_nearest_O_Å": [1.719, 1.727, 1.735]}}, "biaxial_strain_on_(0 0 1)": {"strain_%": [-2.0, -1.0, 0.0, 1.0, 2.0], "stress_GPa": [-8.5, -4.03, 0.0, 3.61, 6.8], "volume_change_per_unit_strain": 1.37, "band_gap_eV": [6.677, 6.583, 6.493, 6.401, 6.307], "rise_of_the_valence_top_beyond_its_mean_slope_meV": [0, 2, 0, 2, 7], "charge_-1": {"change_in_formation_energy_meV": [73, 32, 0, -32, -61], "mean_distance_from_Al_to_its_4_nearest_O_Å": [1.718, 1.723, 1.727, 1.731, 1.734]}}, "uniaxial_stress_along_[1 0 0]": {"strain_%": [-1.0, 0.0, 1.0], "stress_GPa": [-3.79, 0.0, 3.49], "volume_change_per_unit_strain": 0.65, "band_gap_eV": [6.536, 6.493, 6.449], "charge_-1": {"change_in_formation_energy_meV": [15, 0, -16], "mean_distance_from_Al_to_its_4_nearest_O_Å": [1.725, 1.727, 1.729]}}}, "run_times": ["HSE06 relaxation and search for lower states of the perfect supercell, in the DFT code (180 atoms): 40 s on one H100.", "HSE06 relaxation and search for lower states, in the DFT code (180 atoms): 1,491 s on 16 vCPUs (Intel Xeon).", "HSE06 relaxations and searches for lower states under strain of the perfect supercell, in the DFT code, 3 runs (180 atoms): 57 to 122 s each on one H200.", "HSE06 relaxations and searches for lower states under strain, in the DFT code (180 atoms): 13,457 s on 16 vCPUs (Intel Xeon).", "DD-r²SCAN relaxation and search for lower states of the perfect supercell, in the DFT code (180 atoms): 60 s on one H100.", "DD-r²SCAN relaxation and search for lower states, in the DFT code (180 atoms): 53 s on one H100.", "r²SCAN relaxation and search for lower states of the perfect supercell, in the DFT code (180 atoms): 416 s on 8 vCPUs (AMD EPYC).", "r²SCAN relaxation and search for lower states, in the DFT code (180 atoms): 231 s on 8 vCPUs (AMD EPYC)."]}